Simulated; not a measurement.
{"reaction": "SiH(CH2CH3)(CH3)2 + Zn(C2H5)2 → SiH(CH2CH3)2(CH3) + Zn(C2H5)(CH3)", "what": "Exchange of ligands in the gas: CH3 on Si changes places with C2H5 on the Zn of Zn(C2H5)2.", "about": "One reaction of two uncharged molecules in the gas. The first is a precursor for atomic layer or chemical vapour deposition, a fragment of one or the product of its earlier exchanges, and the other a co-reactant, etchant, by-product or radical that it may meet. Such reactions run where doses overlap, and are only analogues of those on a surface. The reaction was listed by rule, so the same pair may react faster in another way, and its molecules may never have been made. Each is taken as a monomer, though some, such as BH3 and many of Al's, dimerise. Formulas show which atoms are joined, and no multiple bonds.", "method": {"program": "PySCF 2.15.1, in Gaussian basis sets with density fitting. Elements beyond Kr have scalar-relativistic core potentials, and lighter ones no relativity.", "search": "The learned potential OrbMol-v2 searched each molecule's shapes, conformers and spins. It sought the path from random guesses with the bonds half made, and by drawing the free molecules together, and followed each saddle down on both sides. Isomers of one complex are taken to interconvert freely.", "structures": "The lowest few forms of each molecule and the lowest path's saddles were relaxed in ωB97X-D3(BJ), in def2-TZVP with def2-SVP on C and H. So were that path's intermediates, and the reactants' complex and the deepest one where the potential binds them by over 34 kJ/mol, in one whole spin. That functional also gave the harmonic vibrations (by finite differences), the dipoles, the Mayer bond orders and the Hirshfeld charges, whose free atoms are spherical, spin-restricted Hartree–Fock ones.", "energies": "Single points on those structures in def2-TZVPD, with no counterpoise correction. ωB97M-V is the main method, and each molecule has the spin that is lowest in it. Open shells are unrestricted, and so is a singlet saddle, pair's complex or molecule with a partly filled d shell, where ωB97X-D3(BJ) finds that lower. Those states were tested for stability only in that functional, from which the others start. The d⁰ molecules of Cr, Ru and Os were tested too, unless a doubt says otherwise, but are taken as open shells only where all four functionals prefer that by 8 kJ/mol or more, since exact exchange favours it. Other singlet molecules are restricted and untested. r²SCAN has no exact exchange, and usually puts barriers too low. Spin–orbit coupling is left out, but for the levels of free O, OH and halogen atoms, which are from separate first-order PBE0 runs in our DFT code.", "CCSD(T)": "On restricted Hartree–Fock orbitals with a frozen core, in def2-TZVPP, plus MP2's change on going to def2-QZVPP. It isn't extrapolated to a complete basis. Transition metals' outer s and p shells, and the d shells of Ga to Br and In to I, are correlated in these valence bases with no counterpoise correction, which overbinds their saddles and complexes (by up to 26 kJ/mol, or 39%, in a few tests in MP2).", "thermal_terms": "Ideal gases at 1 bar, of rigid rotors with unscaled harmonic vibrations, each in one conformer. The entropy of modes under about 100 cm⁻¹ is damped by Grimme's formula. All the methods share these terms.", "rates": "Transition-state theory from the free reactants over each saddle, with Eckart's tunnelling. That is in series with their meeting, as hard spheres 5 Å across, and with the products' parting, by detailed balance with such a meeting (or for a single product, with its falling apart at kT/h). They're forward rates, in the limit of high pressure, with any complex in a steady state. An error of 10 kJ/mol changes one eightfold at 300 °C. The shared entropies' error can be tenfold too, and isn't in the spread."}, "known_errors": ["Against measurements on small molecules, ωB97M-V missed three of our five marks. Its reaction enthalpies are off by 7 kJ/mol on average (8%) in 27 cases with no transition metal, which passed, and by 20 (24%) in 14 with one, which missed. Its 16 rates of abstraction are off threefold on average, which passed. Its 12 other rates are off twentyfold, and their changes between like cases by 106%, which missed. The worst are its only two of transition metals: Ti(NMe2)4 with NH3 is ten million times too slow, for no known reason, and Fe(CO)4 with H2, which changes spin, 20,000 times too fast. Its 20 activation energies are off by 7 kJ/mol (42%), which missed. In that order CCSD(T), which lacks that Ti case, is off by 6%, 16%, elevenfold, eightfold and 21%. Four more cases have no calculated rate. Nearly all the rates are of silanes and germanes, and none is of Mo, W, Ru, Rh or Ir, nor of an exchange between centres, a silylation, an addition to an oxo or a transfer of O.", "In 47 random cases with a rate, most of them small, a separate search from other random starts gave one over ten times higher in 1 (2%), by 300,000 times, and over ten times lower in 2.", "DFT refines only the potential's lowest saddle for a stage, unless that fails. "], "molecules": {"SiH(CH2CH3)(CH3)2": {"spin": "singlet", "reacting_bonds": ["Si–C 1.87 Å, order 1.11"], "charges_e": ["Si +0.35"], "dipole_D": 0.65, "symmetry_number": 1}, "Zn(C2H5)2": {"spin": "singlet", "reacting_bonds": ["Zn–C 1.96 Å, order 0.97"], "charges_e": ["Zn +0.48"], "dipole_D": 0.13, "symmetry_number": 2}, "SiH(CH2CH3)2(CH3)": {"spin": "singlet", "reacting_bonds": ["Si–C 1.88 Å, order 1.07"], "charges_e": ["Si +0.35"], "dipole_D": 0.62, "symmetry_number": 1}, "Zn(C2H5)(CH3)": {"spin": "singlet", "reacting_bonds": ["Zn–C 1.94 Å, order 1.01"], "charges_e": ["Zn +0.48"], "dipole_D": 0.09, "symmetry_number": 1}}, "reaction_enthalpy_at_298_K_kJ_mol": {"ωB97M-V": -10.7, "PW6B95-D3(BJ)": -9.7, "PBE0-D3(BJ)": -9.4, "r²SCAN-D4": -8.5, "CCSD(T)": -8.3, "range": "2.4 kJ/mol, 26% of their mean size", "signs": "agree"}, "of_which_zero_point_kJ_mol": -0.4, "reaction_entropy_at_298_K_J_mol_K": -0.5, "ωB97M-V_reaction_free_energy_at_1_bar_kJ_mol": {"100 °C": -10.4, "200 °C": -10.3, "300 °C": -10.1, "400 °C": -9.9}, "paths": [{"whole_spin": "singlet", "tries": 208, "path": "The lowest found. A lower one may exist.", "stages": [{"saddle_between": "the reactants' complex and the products' complex, by descents on the potential, whose saddle is like this one", "imaginary_mode_cm-1": "254i", "enthalpy_over_the_free_reactants_at_298_K_kJ_mol": {"ωB97M-V": 181.9, "PW6B95-D3(BJ)": 174.4, "PBE0-D3(BJ)": 175.1, "r²SCAN-D4": 172.2, "range": "9.7 kJ/mol, 6% of their mean size", "signs": "agree"}, "of_which_zero_point_kJ_mol": 4.0, "entropy_at_298_K_J_mol_K": -215.1, "parting": ["Si–C 2.16 Å, order 0.63", "Zn–C 2.12 Å, order 0.53"], "forming": ["Si–C 2.20 Å, order 0.56", "Zn–C 2.23 Å, order 0.43"], "other_bonds_between_the_two": ["Si–Zn 2.43 Å, order 0.26"], "charge_on_the_first_reactants_atoms_e": -0.15, "structure_Å": "C 0.00 0.00 0.00; H -0.44 -0.19 -0.99; H -0.32 1.00 0.32; H 1.09 0.04 -0.13; C -0.42 -1.08 1.01; H -1.51 -1.02 1.18; H 0.01 -0.87 2.00; Si -0.23 -2.92 0.54; H -1.11 -3.47 1.65; C 1.35 -2.77 -0.92; H 2.45 -2.58 -0.92; H 1.27 -3.79 -1.32; H 0.96 -2.07 -1.68; C -1.37 -3.45 -0.87; H -1.21 -2.92 -1.82; H -2.41 -3.29 -0.54; H -1.25 -4.53 -1.07; Zn 2.03 -2.23 1.13; C 1.22 -4.10 1.69; H 2.29 -4.34 1.47; H 0.72 -4.90 1.11; C 0.95 -4.28 3.19; H 1.61 -3.63 3.79; H -0.09 -3.99 3.42; H 1.10 -5.31 3.53; C 3.33 -0.89 1.69; H 3.99 -1.31 2.47; H 2.79 -0.06 2.18; C 4.18 -0.34 0.53; H 4.77 -1.13 0.05; H 4.89 0.44 0.86; H 3.55 0.12 -0.25"}]}], "rates": {"°C": [100, 200, 300, 400], "log10_rate_constant_cm3_per_molecule_and_s": {"ωB97M-V": [-43.1, -37.6, -34.0, -31.4], "PW6B95-D3(BJ)": [-42.1, -36.8, -33.3, -30.8], "PBE0-D3(BJ)": [-42.2, -36.9, -33.4, -30.9], "r²SCAN-D4": [-41.8, -36.5, -33.1, -30.7], "range": [1.3, 1.1, 0.9, 0.7]}, "ωB97M-V_log10_chance_per_collision": [-33.6, -28.2, -24.6, -22.0], "ωB97M-V_limited_at_300_°C_by": "a saddle", "ωB97M-V_tunnelling_factor_at_the_highest_saddle": [1.0, 1.0, 1.0, 1.0]}, "run_times": ["search over shapes, conformers and spins, with the learned potential OrbMol-v2, 4 runs (12 to 20 atoms): 16 to 44 s each on 4 vCPUs (AMD EPYC, Intel Xeon).", "ωB97X-D3(BJ) relaxations and vibrations, and single points in four functionals, in PySCF, 3 runs (15 to 20 atoms): 277 to 575 s each on 8 vCPUs (AMD EPYC, Intel Xeon).", "ωB97X-D3(BJ) relaxations and vibrations, and single points in four functionals, in PySCF (12 atoms): 303 s on 4 vCPUs (Intel Xeon).", "search for a reaction's path, with the learned potential OrbMol-v2, 2 runs (32 atoms): 1,293 to 1,857 s each on 16 vCPUs (AMD EPYC).", "ωB97X-D3(BJ) saddle search and vibrations, and single points in four functionals, in PySCF (32 atoms): 3,673 s on 16 vCPUs (AMD EPYC).", "CCSD(T) in a triple-zeta basis, and MP2 in that and a quadruple-zeta one, in PySCF, 3 runs (15 to 20 atoms): 1,165 to 1,821 s each on 16 vCPUs (AMD EPYC).", "CCSD(T) in a triple-zeta basis, and MP2 in that and a quadruple-zeta one, in PySCF (12 atoms): 575 s on 8 vCPUs (AMD EPYC)."]}